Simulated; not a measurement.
{"formula": "RbGeSbS4", "space_group": "P2_1/c", "property": "Bader charges", "method": {"name": "r²SCAN+rVV10, with Bader's analysis of the density", "program": "our DFT code", "known_error": "In our tests on over 100 crystals, our DFT code's and VASP's mean charges of an element differed by 0.01 e in the median, and by about 0.3 e at most, in perchlorates, where our DFT code's match a calculation with all the electrons."}, "notes": ["Sites are numbered by element in the order of the structure's list, and are given only where an element's atoms differ by 0.05 e or more.", "A Bader charge is not an oxidation state: in a salt it's usually smaller, and in an alloy it also counts how the atoms share the space.", "Our own script averages the atoms' charges, and gives any maximum of the density on a bond between two like atoms of a non-metal or metalloid to those atoms.", "The values leave out spin–orbit coupling.", "The remaining notes are on the crystal's structure and ground state.", "The gap in r²SCAN+rVV10 is typically 20 to 30% too narrow, by our tests."], "values": {"mean_charges_e": {"Rb": 0.85, "Ge": 1.41, "Sb": 1.3, "S": -0.89}, "charges_of_unlike_sites_e": {"S1": -0.91, "S2": -0.87, "S3": -0.84, "S4": -0.93}, "mean_basin_volumes_Å3": {"Rb": 28.9, "Ge": 12.6, "Sb": 22.9, "S": 31.9}}, "structure": {"cell": {"a": 6.421, "b": 6.984, "c": 18.498, "beta": 112.22}, "sites": [["Rb", "4e", 0.1594, 0.2263, 0.4596], ["Ge", "4e", 0.3248, 0.7052, 0.8492], ["Sb", "4e", 0.2592, 0.1727, 0.2177], ["S", "4e", 0.0932, 0.7272, 0.4098], ["S", "4e", 0.1051, 0.654, 0.7231], ["S", "4e", 0.4651, 0.0338, 0.1384], ["S", "4e", 0.4719, 0.5499, 0.1177]], "relaxed_in": "r²SCAN+rVV10", "starting_structure": "a guess, made by putting other elements into another crystal's structure, and relaxing or resizing it with learned potentials"}, "ground_state": {"method": "r²SCAN+rVV10", "program": "our DFT code", "energy_above_hull_meV_per_atom": 0, "magnetic_order": "none"}, "run_times": {"this_property": ["Our DFT code, r²SCAN+rVV10 single point with Bader charges (28 atoms, 60 k-points): 35 s on 16 vCPUs (Intel Xeon)."]}}